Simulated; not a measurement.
{"series": "Thermal ALD from Ti(CH3)2Cp2 and SiH3CH3", "what_changes": "the film or its face", "about": "These values are gathered from the members' own records, and the series may have further members that aren't given here. A pair of members is compared in the methods that have both. The methods disagree on it if two put it in opposite orders, each by more than any stated margin, and it's otherwise too close to tell if one is within that margin. Signs are counted likewise. A percentage is null where the mean size is within the margin. Agreement between methods doesn't show that they're right.", "quantities": [{"quantity": "the lowest temperature at which one dose of the precursor by itself leaves a C atom a nm² in broken ligands, in K", "methods_and_checks": ["Our own mean-field simulations of thermal ALD on one face of the film, every 25 °C from 50 to 650 °C, with rate constants from plane-wave DFT: rev-vdW-DF2's structures and vibrations, and each functional's single points. Doses are 10 Pa of the precursor for 2 s and 100 Pa of each co-reactant for 10 s. optB88-vdW is close kin to rev-vdW-DF2, and RPBE has no dispersion, which can give a molecule a false barrier to landing. The model has only the film's own surface and buries free carbon only where a quantity says so, so it can miss the decomposition that ends a real window. It assumes that by-products never return, so that an uphill cycle can run, that a dose of Si or B limits itself, and that just one layer of a compound film can react in a cycle, and mixes freely. It also assumes that H and a co-reactant's own species don't crowd the precursor's, though in DFT's layers they do. Many windows rest on that, so a note gives rev-vdW-DF2's value with shared crowding where it differs. Each cycle has its own list of steps, whose choice can change a carbon-bearing precursor's growth hundreds of times, and decide whether there is any. A full layer can jam, since a step's products need their whole size in it, which can give a false lack of growth. Growth can be very sensitive to those sizes: making one residue 7% smaller cut one cycle's a hundredfold, and giving fragments that differ only in H their own sizes, in place of one, moved some onsets by over 200 K, in several functionals alike. Growth counts as the film's where it's near its composition, the precursor doesn't go on depositing with its residues, and no one foreign solid stays favoured, with over one atom a nm² of its foreign elements on the face, through all the doses (in unlimited growth, the precursor's) of the last cycle, or of most of the last ones where they swing. One usually is after some dose, so a real film may be impure. Growth doesn't count as self-limited where a longer dose of the precursor, or of a co-reactant with Al or Zn, was found to raise the deposit steeply, to several layers. All four functionals put every checked deposition from a halide, a carbonyl or RuO4 too far uphill, by about half of its enthalpy's mean size, so a lack of growth, or etching, may be false even where they agree. This model missed our pass mark against published processes (70% of each outcome right, and temperatures within 50 K, better than guessing their median and 75% in order). So did an earlier version, whose cases guided its changes. It ran at its own doses, on flat faces, and is fitted to no case, but wasn't built blind to any. Growth counted, self-limited or not, at any temperature that the paper tried, unless one foreign solid stayed favoured. The figures are rev-vdW-DF2's. Its new cases are too few for a pass. Of 6 processes that grew the metal, it grew it in 3, but all of those are just old cases with one more dose. In 6 that grew an oxide or a nitride, it grew no metal, but nothing else either. For 7 precursors, its temperatures of decomposition were a mean 219 K from the published ones (42% of the absolute temperature; +162 K with its sign), or 120 K (23%; +40 K) if their carbon can become graphite, against 85 K for guessing their median. Many of the published ones are only upper bounds, and one is disputed. On the old cases, which are no test of the changes, it grew the metal in 19 of the 24 that did (RPBE in 4, and rev-vdW-DF2 in 2 if every adsorbate crowds every other), and wrongly in 3 of the 11 that didn't. It was off by 78 K (16%; +58 K) in 18 lowest reported temperatures of growth, against 47 K for guessing, and by 267 K (50%; +255 K) in 8 of decomposition, or 126 K (24%; +37 K) with graphite, against 86 K. Temperatures outside 50 to 650 °C count as those ends, and without graphite 9 of the 15 precursors didn't decompose below 650 °C. Most of the processes that grew the metal burn the ligands of Ru, Rh or Ir, and none confirms the model's growth from a chloride, or of a silicide or an aluminide. The model also missed our pass mark on published processes for Co, Cu, Ni, Pt, W and four nitrides, with no silicide or aluminide among them. They were listed beforehand, but the model was then changed after runs on closely related cycles, and a few weren't calculated. In rev-vdW-DF2 it grew the metal in 13 of 15 that did (7 if every adsorbate crowds every other, and 4 in RPBE), though two of those were only a Cu precursor's own decomposition. The count stayed at 13 until more of nitrogen's steps were added, which made it 14, but that came after these results had been seen, so the gain is no test. It grew the metal in just 2 of 12 more that had been set aside as poorer tests. It grew a conducting nitride in 2 of 10 that did, and only from 450 °C. Of 28 that gave an oxide, another nitride or nothing, it wrongly grew the conductor in 11 (4 with that crowding), and nothing in 14. With O₂ or O₃ as the only co-reactant, all 12 processes of Co, Cu, Ni and W really gave oxides, but it gave the metal in 7. It was off by a mean 122 K (23% of the absolute temperature; +89 K with its sign) in 11 lowest reported temperatures of growth, most of all on the nitrides, against 79 K for guessing their median. In 11 temperatures of decomposition, many only bounds and none on Cu or Ni, it was off by 264 K (51%; +264 K), or 135 K (26%; +84 K) with graphite, against 66 K. Those figures count as 650 °C the 2 that didn't grow below that, and the 7 that didn't decompose (1 with graphite)."], "members": [{"member": "C49-TiSi₂(021)", "note": "None up to 923 K in RPBE. Perhaps lower in rev-vdW-DF2, r²SCAN+rVV10 and optB88-vdW. The precursor's carbon has no sink in the model's main runs, so any that stays shuts the face, and limits the growth by assumption. A lack of deposition by the precursor alone, or a window's upper end, is therefore no sign that it's stable. In the other limit, if its carbon can also become graphite with no barrier, which may be too easy, the precursor alone first goes on depositing at 500 °C in rev-vdW-DF2. Only bare C atoms and chains become graphite, so any other fragments can jam the face, and delay that by over 100 K.", "rev-vdW-DF2": 323.0, "r²SCAN+rVV10": 323.0, "optB88-vdW": 323.0}, {"member": "C54-TiSi₂(111)", "note": "None up to 923 K in RPBE. Perhaps lower in rev-vdW-DF2, r²SCAN+rVV10 and optB88-vdW. The precursor's carbon has no sink in the model's main runs, so any that stays shuts the face, and limits the growth by assumption. A lack of deposition by the precursor alone, or a window's upper end, is therefore no sign that it's stable. In the other limit, if its carbon can also become graphite with no barrier, which may be too easy, the precursor alone first goes on depositing at 475 °C in rev-vdW-DF2. Only bare C atoms and chains become graphite, so any other fragments can jam the face, and delay that by over 100 K.", "rev-vdW-DF2": 323.0, "r²SCAN+rVV10": 323.0, "optB88-vdW": 323.0}, {"member": "C54-TiSi₂(131)", "note": "Perhaps lower in rev-vdW-DF2, r²SCAN+rVV10, optB88-vdW and RPBE. The precursor's carbon has no sink in the model's main runs, so any that stays shuts the face, and limits the growth by assumption. A lack of deposition by the precursor alone, or a window's upper end, is therefore no sign that it's stable. In the other limit, if its carbon can also become graphite with no barrier, which may be too easy, the precursor alone first goes on depositing at 375 °C in rev-vdW-DF2. Only bare C atoms and chains become graphite, so any other fragments can jam the face, and delay that by over 100 K.", "rev-vdW-DF2": 323.0, "r²SCAN+rVV10": 323.0, "optB88-vdW": 323.0, "RPBE": 323.0}, {"member": "TiSi(210)", "note": "None up to 923 K in RPBE. Perhaps lower in rev-vdW-DF2. With shared crowding, 373 K. Any metal from the precursor by itself grows at this compound face's rates, though it would soon cover the face, so such growth may be false. The precursor's carbon has no sink in the model's main runs, so any that stays shuts the face, and limits the growth by assumption. A lack of deposition by the precursor alone, or a window's upper end, is therefore no sign that it's stable. In the other limit, if its carbon can also become graphite with no barrier, which may be too easy, the precursor alone first goes on depositing at 325 °C in rev-vdW-DF2. Only bare C atoms and chains become graphite, so any other fragments can jam the face, and delay that by over 100 K.", "rev-vdW-DF2": 323.0, "r²SCAN+rVV10": 373.0, "optB88-vdW": 348.0}, {"member": "Ti₅Si₃(0001)", "note": "None up to 923 K in RPBE. Perhaps lower in rev-vdW-DF2, r²SCAN+rVV10 and optB88-vdW. With shared crowding, 348 K. The precursor's carbon has no sink in the model's main runs, so any that stays shuts the face, and limits the growth by assumption. A lack of deposition by the precursor alone, or a window's upper end, is therefore no sign that it's stable. In the other limit, if its carbon can also become graphite with no barrier, which may be too easy, the precursor alone still stops up to 650 °C in rev-vdW-DF2. Other residues, or fragments that don't reach bare C, can still shut the face, so that is no sign of stability either. Near or below the simulated amounts of C*, DFT's layers rebuild the face or react, so their saturation is unsure, and a real face may go on reacting.", "rev-vdW-DF2": 323.0, "r²SCAN+rVV10": 323.0, "optB88-vdW": 323.0}], "agreement": {"margin": 25.0, "all methods but RPBE": {"on_each_member's_sign": {"agree": 5, "disagree": 0}, "on_each_pair's_order": {"agree": 0, "disagree": 0, "too_close_to_tell": 10}}, "all methods": {"on_each_member's_sign": {"agree": 5, "disagree": 0}, "on_each_pair's_order": {"agree": 0, "disagree": 0, "too_close_to_tell": 10}}, "r²SCAN+rVV10 against rev-vdW-DF2": {"on_each_member's_sign": {"agree": 5, "disagree": 0}, "on_each_pair's_order": {"agree": 0, "disagree": 0, "too_close_to_tell": 10}, "mean_difference": 10.0, "mean_absolute_difference_as_percent_of_the_mean_size": 3.1, "mean_absolute_difference_in_changes_between_members_as_percent_of_their_mean_size": null}, "optB88-vdW against rev-vdW-DF2": {"on_each_member's_sign": {"agree": 5, "disagree": 0}, "on_each_pair's_order": {"agree": 0, "disagree": 0, "too_close_to_tell": 10}, "mean_difference": 5.0, "mean_absolute_difference_as_percent_of_the_mean_size": 1.5, "mean_absolute_difference_in_changes_between_members_as_percent_of_their_mean_size": null}}}, {"quantity": "the lowest temperature at which the precursor by itself goes on depositing if its carbon can also become graphite with no barrier, in K", "methods_and_checks": ["Our own mean-field simulations of thermal ALD on one face of the film, every 25 °C from 50 to 650 °C, with rate constants from plane-wave DFT: rev-vdW-DF2's structures and vibrations, and each functional's single points. Doses are 10 Pa of the precursor for 2 s and 100 Pa of each co-reactant for 10 s. optB88-vdW is close kin to rev-vdW-DF2, and RPBE has no dispersion, which can give a molecule a false barrier to landing. The model has only the film's own surface and buries free carbon only where a quantity says so, so it can miss the decomposition that ends a real window. It assumes that by-products never return, so that an uphill cycle can run, that a dose of Si or B limits itself, and that just one layer of a compound film can react in a cycle, and mixes freely. It also assumes that H and a co-reactant's own species don't crowd the precursor's, though in DFT's layers they do. Many windows rest on that, so a note gives rev-vdW-DF2's value with shared crowding where it differs. Each cycle has its own list of steps, whose choice can change a carbon-bearing precursor's growth hundreds of times, and decide whether there is any. A full layer can jam, since a step's products need their whole size in it, which can give a false lack of growth. Growth can be very sensitive to those sizes: making one residue 7% smaller cut one cycle's a hundredfold, and giving fragments that differ only in H their own sizes, in place of one, moved some onsets by over 200 K, in several functionals alike. Growth counts as the film's where it's near its composition, the precursor doesn't go on depositing with its residues, and no one foreign solid stays favoured, with over one atom a nm² of its foreign elements on the face, through all the doses (in unlimited growth, the precursor's) of the last cycle, or of most of the last ones where they swing. One usually is after some dose, so a real film may be impure. Growth doesn't count as self-limited where a longer dose of the precursor, or of a co-reactant with Al or Zn, was found to raise the deposit steeply, to several layers. All four functionals put every checked deposition from a halide, a carbonyl or RuO4 too far uphill, by about half of its enthalpy's mean size, so a lack of growth, or etching, may be false even where they agree. This model missed our pass mark against published processes (70% of each outcome right, and temperatures within 50 K, better than guessing their median and 75% in order). So did an earlier version, whose cases guided its changes. It ran at its own doses, on flat faces, and is fitted to no case, but wasn't built blind to any. Growth counted, self-limited or not, at any temperature that the paper tried, unless one foreign solid stayed favoured. The figures are rev-vdW-DF2's. Its new cases are too few for a pass. Of 6 processes that grew the metal, it grew it in 3, but all of those are just old cases with one more dose. In 6 that grew an oxide or a nitride, it grew no metal, but nothing else either. For 7 precursors, its temperatures of decomposition were a mean 219 K from the published ones (42% of the absolute temperature; +162 K with its sign), or 120 K (23%; +40 K) if their carbon can become graphite, against 85 K for guessing their median. Many of the published ones are only upper bounds, and one is disputed. On the old cases, which are no test of the changes, it grew the metal in 19 of the 24 that did (RPBE in 4, and rev-vdW-DF2 in 2 if every adsorbate crowds every other), and wrongly in 3 of the 11 that didn't. It was off by 78 K (16%; +58 K) in 18 lowest reported temperatures of growth, against 47 K for guessing, and by 267 K (50%; +255 K) in 8 of decomposition, or 126 K (24%; +37 K) with graphite, against 86 K. Temperatures outside 50 to 650 °C count as those ends, and without graphite 9 of the 15 precursors didn't decompose below 650 °C. Most of the processes that grew the metal burn the ligands of Ru, Rh or Ir, and none confirms the model's growth from a chloride, or of a silicide or an aluminide. The model also missed our pass mark on published processes for Co, Cu, Ni, Pt, W and four nitrides, with no silicide or aluminide among them. They were listed beforehand, but the model was then changed after runs on closely related cycles, and a few weren't calculated. In rev-vdW-DF2 it grew the metal in 13 of 15 that did (7 if every adsorbate crowds every other, and 4 in RPBE), though two of those were only a Cu precursor's own decomposition. The count stayed at 13 until more of nitrogen's steps were added, which made it 14, but that came after these results had been seen, so the gain is no test. It grew the metal in just 2 of 12 more that had been set aside as poorer tests. It grew a conducting nitride in 2 of 10 that did, and only from 450 °C. Of 28 that gave an oxide, another nitride or nothing, it wrongly grew the conductor in 11 (4 with that crowding), and nothing in 14. With O₂ or O₃ as the only co-reactant, all 12 processes of Co, Cu, Ni and W really gave oxides, but it gave the metal in 7. It was off by a mean 122 K (23% of the absolute temperature; +89 K with its sign) in 11 lowest reported temperatures of growth, most of all on the nitrides, against 79 K for guessing their median. In 11 temperatures of decomposition, many only bounds and none on Cu or Ni, it was off by 264 K (51%; +264 K), or 135 K (26%; +84 K) with graphite, against 66 K. Those figures count as 650 °C the 2 that didn't grow below that, and the 7 that didn't decompose (1 with graphite)."], "members": [{"member": "C49-TiSi₂(021)", "note": "No temperature can be given in RPBE. With shared crowding, none. The precursor's carbon has no sink in the model's main runs, so any that stays shuts the face, and limits the growth by assumption. A lack of deposition by the precursor alone, or a window's upper end, is therefore no sign that it's stable. In the other limit, if its carbon can also become graphite with no barrier, which may be too easy, the precursor alone first goes on depositing at 500 °C in rev-vdW-DF2. Only bare C atoms and chains become graphite, so any other fragments can jam the face, and delay that by over 100 K.", "rev-vdW-DF2": 773.0, "r²SCAN+rVV10": 798.0, "optB88-vdW": 748.0}, {"member": "C54-TiSi₂(111)", "note": "No temperature can be given in RPBE. The precursor's carbon has no sink in the model's main runs, so any that stays shuts the face, and limits the growth by assumption. A lack of deposition by the precursor alone, or a window's upper end, is therefore no sign that it's stable. In the other limit, if its carbon can also become graphite with no barrier, which may be too easy, the precursor alone first goes on depositing at 475 °C in rev-vdW-DF2. Only bare C atoms and chains become graphite, so any other fragments can jam the face, and delay that by over 100 K.", "rev-vdW-DF2": 748.0, "r²SCAN+rVV10": 748.0, "optB88-vdW": 723.0}, {"member": "C54-TiSi₂(131)", "note": "The precursor's carbon has no sink in the model's main runs, so any that stays shuts the face, and limits the growth by assumption. A lack of deposition by the precursor alone, or a window's upper end, is therefore no sign that it's stable. In the other limit, if its carbon can also become graphite with no barrier, which may be too easy, the precursor alone first goes on depositing at 375 °C in rev-vdW-DF2. Only bare C atoms and chains become graphite, so any other fragments can jam the face, and delay that by over 100 K.", "rev-vdW-DF2": 648.0, "r²SCAN+rVV10": 673.0, "optB88-vdW": 623.0, "RPBE": 773.0}, {"member": "TiSi(210)", "note": "No temperature can be given in RPBE. Any metal from the precursor by itself grows at this compound face's rates, though it would soon cover the face, so such growth may be false. The precursor's carbon has no sink in the model's main runs, so any that stays shuts the face, and limits the growth by assumption. A lack of deposition by the precursor alone, or a window's upper end, is therefore no sign that it's stable. In the other limit, if its carbon can also become graphite with no barrier, which may be too easy, the precursor alone first goes on depositing at 325 °C in rev-vdW-DF2. Only bare C atoms and chains become graphite, so any other fragments can jam the face, and delay that by over 100 K.", "rev-vdW-DF2": 598.0, "r²SCAN+rVV10": 623.0, "optB88-vdW": 598.0}, {"member": "Ti₅Si₃(0001)", "note": "No temperature can be given in rev-vdW-DF2, r²SCAN+rVV10, optB88-vdW and RPBE. The precursor's carbon has no sink in the model's main runs, so any that stays shuts the face, and limits the growth by assumption. A lack of deposition by the precursor alone, or a window's upper end, is therefore no sign that it's stable. In the other limit, if its carbon can also become graphite with no barrier, which may be too easy, the precursor alone still stops up to 650 °C in rev-vdW-DF2. Other residues, or fragments that don't reach bare C, can still shut the face, so that is no sign of stability either. Near or below the simulated amounts of C*, DFT's layers rebuild the face or react, so their saturation is unsure, and a real face may go on reacting."}], "agreement": {"margin": 25.0, "all methods but RPBE": {"on_each_member's_sign": {"agree": 4, "disagree": 0}, "on_each_pair's_order": {"agree": 4, "disagree": 0, "too_close_to_tell": 2}}, "all methods": {"on_each_member's_sign": {"agree": 4, "disagree": 0}, "on_each_pair's_order": {"agree": 4, "disagree": 0, "too_close_to_tell": 2}}, "r²SCAN+rVV10 against rev-vdW-DF2": {"on_each_member's_sign": {"agree": 4, "disagree": 0}, "on_each_pair's_order": {"agree": 5, "disagree": 0, "too_close_to_tell": 1}, "mean_difference": 18.8, "mean_absolute_difference_as_percent_of_the_mean_size": 2.7, "mean_absolute_difference_in_changes_between_members_as_percent_of_their_mean_size": 12.0}, "optB88-vdW against rev-vdW-DF2": {"on_each_member's_sign": {"agree": 4, "disagree": 0}, "on_each_pair's_order": {"agree": 4, "disagree": 0, "too_close_to_tell": 2}, "mean_difference": -18.8, "mean_absolute_difference_as_percent_of_the_mean_size": 2.7, "mean_absolute_difference_in_changes_between_members_as_percent_of_their_mean_size": 12.0}}}, {"quantity": "the width of the film's window of self-limited growth up to 400 °C, in K (25 for each temperature in it)", "methods_and_checks": ["Our own mean-field simulations of thermal ALD on one face of the film, every 25 °C from 50 to 650 °C, with rate constants from plane-wave DFT: rev-vdW-DF2's structures and vibrations, and each functional's single points. Doses are 10 Pa of the precursor for 2 s and 100 Pa of each co-reactant for 10 s. optB88-vdW is close kin to rev-vdW-DF2, and RPBE has no dispersion, which can give a molecule a false barrier to landing. The model has only the film's own surface and buries free carbon only where a quantity says so, so it can miss the decomposition that ends a real window. It assumes that by-products never return, so that an uphill cycle can run, that a dose of Si or B limits itself, and that just one layer of a compound film can react in a cycle, and mixes freely. It also assumes that H and a co-reactant's own species don't crowd the precursor's, though in DFT's layers they do. Many windows rest on that, so a note gives rev-vdW-DF2's value with shared crowding where it differs. Each cycle has its own list of steps, whose choice can change a carbon-bearing precursor's growth hundreds of times, and decide whether there is any. A full layer can jam, since a step's products need their whole size in it, which can give a false lack of growth. Growth can be very sensitive to those sizes: making one residue 7% smaller cut one cycle's a hundredfold, and giving fragments that differ only in H their own sizes, in place of one, moved some onsets by over 200 K, in several functionals alike. Growth counts as the film's where it's near its composition, the precursor doesn't go on depositing with its residues, and no one foreign solid stays favoured, with over one atom a nm² of its foreign elements on the face, through all the doses (in unlimited growth, the precursor's) of the last cycle, or of most of the last ones where they swing. One usually is after some dose, so a real film may be impure. Growth doesn't count as self-limited where a longer dose of the precursor, or of a co-reactant with Al or Zn, was found to raise the deposit steeply, to several layers. All four functionals put every checked deposition from a halide, a carbonyl or RuO4 too far uphill, by about half of its enthalpy's mean size, so a lack of growth, or etching, may be false even where they agree. This model missed our pass mark against published processes (70% of each outcome right, and temperatures within 50 K, better than guessing their median and 75% in order). So did an earlier version, whose cases guided its changes. It ran at its own doses, on flat faces, and is fitted to no case, but wasn't built blind to any. Growth counted, self-limited or not, at any temperature that the paper tried, unless one foreign solid stayed favoured. The figures are rev-vdW-DF2's. Its new cases are too few for a pass. Of 6 processes that grew the metal, it grew it in 3, but all of those are just old cases with one more dose. In 6 that grew an oxide or a nitride, it grew no metal, but nothing else either. For 7 precursors, its temperatures of decomposition were a mean 219 K from the published ones (42% of the absolute temperature; +162 K with its sign), or 120 K (23%; +40 K) if their carbon can become graphite, against 85 K for guessing their median. Many of the published ones are only upper bounds, and one is disputed. On the old cases, which are no test of the changes, it grew the metal in 19 of the 24 that did (RPBE in 4, and rev-vdW-DF2 in 2 if every adsorbate crowds every other), and wrongly in 3 of the 11 that didn't. It was off by 78 K (16%; +58 K) in 18 lowest reported temperatures of growth, against 47 K for guessing, and by 267 K (50%; +255 K) in 8 of decomposition, or 126 K (24%; +37 K) with graphite, against 86 K. Temperatures outside 50 to 650 °C count as those ends, and without graphite 9 of the 15 precursors didn't decompose below 650 °C. Most of the processes that grew the metal burn the ligands of Ru, Rh or Ir, and none confirms the model's growth from a chloride, or of a silicide or an aluminide. The model also missed our pass mark on published processes for Co, Cu, Ni, Pt, W and four nitrides, with no silicide or aluminide among them. They were listed beforehand, but the model was then changed after runs on closely related cycles, and a few weren't calculated. In rev-vdW-DF2 it grew the metal in 13 of 15 that did (7 if every adsorbate crowds every other, and 4 in RPBE), though two of those were only a Cu precursor's own decomposition. The count stayed at 13 until more of nitrogen's steps were added, which made it 14, but that came after these results had been seen, so the gain is no test. It grew the metal in just 2 of 12 more that had been set aside as poorer tests. It grew a conducting nitride in 2 of 10 that did, and only from 450 °C. Of 28 that gave an oxide, another nitride or nothing, it wrongly grew the conductor in 11 (4 with that crowding), and nothing in 14. With O₂ or O₃ as the only co-reactant, all 12 processes of Co, Cu, Ni and W really gave oxides, but it gave the metal in 7. It was off by a mean 122 K (23% of the absolute temperature; +89 K with its sign) in 11 lowest reported temperatures of growth, most of all on the nitrides, against 79 K for guessing their median. In 11 temperatures of decomposition, many only bounds and none on Cu or Ni, it was off by 264 K (51%; +264 K), or 135 K (26%; +84 K) with graphite, against 66 K. Those figures count as 650 °C the 2 that didn't grow below that, and the 7 that didn't decompose (1 with graphite)."], "members": [{"member": "C49-TiSi₂(021)", "note": "The precursor's carbon has no sink in the model's main runs, so any that stays shuts the face, and limits the growth by assumption. A lack of deposition by the precursor alone, or a window's upper end, is therefore no sign that it's stable. In the other limit, if its carbon can also become graphite with no barrier, which may be too easy, the precursor alone first goes on depositing at 500 °C in rev-vdW-DF2. Only bare C atoms and chains become graphite, so any other fragments can jam the face, and delay that by over 100 K.", "rev-vdW-DF2": 0.0, "r²SCAN+rVV10": 0.0, "optB88-vdW": 0.0, "RPBE": 0.0}, {"member": "C54-TiSi₂(111)", "note": "The precursor's carbon has no sink in the model's main runs, so any that stays shuts the face, and limits the growth by assumption. A lack of deposition by the precursor alone, or a window's upper end, is therefore no sign that it's stable. In the other limit, if its carbon can also become graphite with no barrier, which may be too easy, the precursor alone first goes on depositing at 475 °C in rev-vdW-DF2. Only bare C atoms and chains become graphite, so any other fragments can jam the face, and delay that by over 100 K. Near or below the simulated amounts of Si*, DFT's layers rebuild the face or react, so their saturation is unsure, and a real face may go on reacting.", "rev-vdW-DF2": 0.0, "r²SCAN+rVV10": 0.0, "optB88-vdW": 0.0, "RPBE": 0.0}, {"member": "C54-TiSi₂(131)", "note": "The precursor's carbon has no sink in the model's main runs, so any that stays shuts the face, and limits the growth by assumption. A lack of deposition by the precursor alone, or a window's upper end, is therefore no sign that it's stable. In the other limit, if its carbon can also become graphite with no barrier, which may be too easy, the precursor alone first goes on depositing at 375 °C in rev-vdW-DF2. Only bare C atoms and chains become graphite, so any other fragments can jam the face, and delay that by over 100 K. Near or below the simulated amounts of Si*, DFT's layers rebuild the face or react, so their saturation is unsure, and a real face may go on reacting.", "rev-vdW-DF2": 0.0, "r²SCAN+rVV10": 0.0, "optB88-vdW": 0.0, "RPBE": 0.0}, {"member": "TiSi(210)", "note": "Any metal from the precursor by itself grows at this compound face's rates, though it would soon cover the face, so such growth may be false. The precursor's carbon has no sink in the model's main runs, so any that stays shuts the face, and limits the growth by assumption. A lack of deposition by the precursor alone, or a window's upper end, is therefore no sign that it's stable. In the other limit, if its carbon can also become graphite with no barrier, which may be too easy, the precursor alone first goes on depositing at 325 °C in rev-vdW-DF2. Only bare C atoms and chains become graphite, so any other fragments can jam the face, and delay that by over 100 K.", "rev-vdW-DF2": 0.0, "r²SCAN+rVV10": 0.0, "optB88-vdW": 0.0, "RPBE": 0.0}, {"member": "Ti₅Si₃(0001)", "note": "The precursor's carbon has no sink in the model's main runs, so any that stays shuts the face, and limits the growth by assumption. A lack of deposition by the precursor alone, or a window's upper end, is therefore no sign that it's stable. In the other limit, if its carbon can also become graphite with no barrier, which may be too easy, the precursor alone still stops up to 650 °C in rev-vdW-DF2. Other residues, or fragments that don't reach bare C, can still shut the face, so that is no sign of stability either. Near or below the simulated amounts of C*, DFT's layers rebuild the face or react, so their saturation is unsure, and a real face may go on reacting.", "rev-vdW-DF2": 0.0, "r²SCAN+rVV10": 0.0, "optB88-vdW": 0.0, "RPBE": 0.0}], "agreement": {"margin": 25.0, "all methods but RPBE": {"on_each_member's_sign": {"agree": 0, "disagree": 0, "too_close_to_tell": 5}, "on_each_pair's_order": {"agree": 0, "disagree": 0, "too_close_to_tell": 10}}, "all methods": {"on_each_member's_sign": {"agree": 0, "disagree": 0, "too_close_to_tell": 5}, "on_each_pair's_order": {"agree": 0, "disagree": 0, "too_close_to_tell": 10}}, "r²SCAN+rVV10 against rev-vdW-DF2": {"on_each_member's_sign": {"agree": 0, "disagree": 0, "too_close_to_tell": 5}, "on_each_pair's_order": {"agree": 0, "disagree": 0, "too_close_to_tell": 10}, "mean_difference": 0.0, "mean_absolute_difference_as_percent_of_the_mean_size": null, "mean_absolute_difference_in_changes_between_members_as_percent_of_their_mean_size": null}, "optB88-vdW against rev-vdW-DF2": {"on_each_member's_sign": {"agree": 0, "disagree": 0, "too_close_to_tell": 5}, "on_each_pair's_order": {"agree": 0, "disagree": 0, "too_close_to_tell": 10}, "mean_difference": 0.0, "mean_absolute_difference_as_percent_of_the_mean_size": null, "mean_absolute_difference_in_changes_between_members_as_percent_of_their_mean_size": null}, "RPBE against rev-vdW-DF2": {"on_each_member's_sign": {"agree": 0, "disagree": 0, "too_close_to_tell": 5}, "on_each_pair's_order": {"agree": 0, "disagree": 0, "too_close_to_tell": 10}, "mean_difference": 0.0, "mean_absolute_difference_as_percent_of_the_mean_size": null, "mean_absolute_difference_in_changes_between_members_as_percent_of_their_mean_size": null}}}]}